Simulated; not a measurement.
{"material": "Fm-3m ZrB₁₂(110) on Fd-3m Gd₂Sn₂O₇(110)", "family": "metals on semiconductors and insulators", "design": {"substrate": "Gd2Sn2O7", "film": "ZrB12", "fit": 1}, "method": "One abrupt interface between two stoichiometric slabs in vacuum, at 0 K, with the film strained to the substrate. Indices are on the axes of each space group's standard setting. Each crystal was relaxed beforehand in r²SCAN+rVV10 in VASP. The learned potential PET-MAD ranked its faces and endings, and with D3 chose the arrangement, and but for magnetic metals and some other magnets set the film's thinning and inner displacements and each slab's far face, which DFT holds as they are. r²SCAN+rVV10 in our DFT code (PAW, 480 eV, dipole correction) relaxed up to 6 Å on each side of the interface, and the same atoms of each slab alone, for up to three pairs of endings. The values are those of the pair with the highest work of separation less the cost of its two cuts, which is the potential's less what the bare slabs gain in DFT. Band edges are those of the unstrained bulk crystals in HSE06, plus any spin–orbit shift from r²SCAN in VASP, lined up by the atoms' potentials in each slab's middle, and followed to the interface along any field there.", "check_against_measurements": {"summary": "The barriers were compared with published measurements on 249 pairs, whatever face was measured and with a pair's two barriers related by its measured gap, and were 0.45 eV off for electrons and 0.53 for holes (root mean square), with the largest misses on wide gaps. Their differences between two substrates under one metal beat predicting none, though for electrons only narrowly without the gaps of over 5 eV, but those between two metals on one substrate didn't: they were 0.44 eV off against 0.38, though 70% of those measured at 0.2 eV or more had the right sign. The works were compared with those of 62 pairs, mostly from liquid drops on ceramics or glass and then raised by 28% (the median by which the solid metals' calculated surface energies exceed their liquids' measured surface tensions), and were 0.76 J/m² too high on average, most of all on nitrides, SiC and diamond, and their differences were worse than predicting none (1.04 against 0.54 J/m²). The dipole is unchecked. Where two metals' barriers were calculated to differ by 0.65 eV or more, the measured difference was typically a third of that, so a ranking of metals is the calculation's, and may not hold in real contacts. The 25 electron barriers that were calculated at 0.6 eV or less, with 1.5 eV or more for holes, were 0.5 eV too low on average. About a fifth of the library was added after this comparison: most of its magnets, ordered alloys and semimetals, every crystal of over 24 atoms, and those with Pr, Nd or a noble gas. Eleven electron barriers with those metals, seven of them Cr's, were then 0.77 eV off, or 0.43 without Cr on BN, which was 2.2 eV too low. Three more were stopped unfinished.", "properties": {"electron barrier": {"bar": "missed, with an error in a change of substrate of 0.63 eV, against a bar of 0.40 and 1.31 for predicting no change", "least_change_taken_as_resolved": "0.65 eV"}, "hole barrier": {"bar": "missed, with an error in a change of substrate of 0.80 eV, against a bar of 0.40 and 1.71 for predicting no change", "least_change_taken_as_resolved": "0.8 eV"}}, "failed": {"a barrier's change between two metals on one substrate": "an error of 0.44 eV, against a bar of 0.40 and 0.38 for predicting no change", "work of separation": "an error in a change of 1.04 J/m², against a bar of 0.45 and 0.54 for predicting no change"}}, "known_limit": "Against measurements of liquid metals on crystals with a gap, this method's works of separation did worse than predicting no change. They are those of ideal, clean faces, and can be many times the measured ones, above all on diamond, SiC and nitrides. Where our DFT code holds a lanthanide's 4f shell in the core, it uses pslibrary's PAW files with an added f projector. That projector was set by agreement with VASP, so a repeat in VASP isn't wholly independent.", "warnings": ["The 4f electrons of Gd are held in the core, as for a trivalent atom, by pslibrary's PAW files with an added f projector that was set by agreement with VASP.", "Nothing tests how far the two crystals would react in time, or whether this interface could be grown. Other faces, endings or oxygen contents can give very different values."], "caution": "Some of these results are doubtful; see the notes after them.", "substrate": {"formula": "Gd2Sn2O7", "space_group": "Fd-3m", "lattice_lengths_A": [10.43, 10.43, 10.43], "face": "(110)", "cells_in_the_ending": 1, "outer_planes_before_relaxing": "GdSnO₂, O₂ at 0.6 Å, Gd₂Sn₂O₆ at 2.1 Å (the cut goes through a plane of Gd₂Sn₂O₄, and leaves it partly filled, with GdSnO₂)", "on_the_relaxed_bare_face": "each element's outermost atom lies at a depth of 0.0 Å for O, 0.3 Å for Sn and 0.3 Å for Gd", "hse06_gap_eV": 4.56, "r2scan_rvv10_gap_without_spin_orbit_coupling_eV": 3.6, "spin_orbit_coupling_included": true, "bare_ionisation_energy_eV": 7.09, "bare_electron_affinity_eV": 2.53}, "film": {"formula": "ZrB12", "space_group": "Fm-3m", "lattice_lengths_A": [7.388, 7.388, 7.388], "face": "(110)", "cells_in_the_ending": 1, "outer_planes_before_relaxing": "B₅, B₅ at 0.9 Å, ZrB₂ at 1.8 Å, B₅ at 2.6 Å", "on_the_relaxed_bare_face": "each element's outermost atom lies at a depth of 0.0 Å for B and 1.8 Å for Zr", "note": "The lattice lengths are the unstrained crystal's, and the bare levels the strained film's.", "bare_work_function_eV": 5.19}, "fit": "2 cells of ZrB₁₂(110) on 1 of Gd₂Sn₂O₇(110), with [001] along [1-10], in 76.9 Å² and 214 atoms; the film is strained by −0.2% and −0.2% in the plane and +0.1% along its normal", "values": {"electron_barrier_eV": 2.42, "hole_barrier_eV": 2.13, "work_of_separation_J_per_m2": 1.85, "shortest_distance_across_A": 1.36, "interface_dipole_eV": 0.24}, "standard_errors": {}, "definitions": {"electron_barrier_eV": "The substrate's conduction edge less the Fermi level.", "hole_barrier_eV": "The Fermi level less the substrate's valence edge.", "work_of_separation_J_per_m2": "The energy to part the interface into two relaxed slabs, with the film still strained.", "shortest_distance_across_A": "The shortest distance between an atom of the substrate and one of the film.", "interface_dipole_eV": "How far joining raises the film's levels against the substrate's, from where a common vacuum level puts them."}, "search": ["the learned potential PET-MAD, with D3's dispersion, relaxed 30 placings of 3 pairs of endings, and has a work of separation of 2.01 J/m² for this one", "Gd₂Sn₂O₇ ends, before relaxing and in one cell of its face, in GdSnO₂, O₂ at 0.6 Å, Gd₂Sn₂O₆ at 2.1 Å (the cut goes through a plane of Gd₂Sn₂O₄, and leaves it partly filled, with GdSnO₂)", "ZrB₁₂ ends, before relaxing and in one cell of its face, in B₅, B₅ at 0.9 Å, ZrB₂ at 1.8 Å, B₅ at 2.6 Å", "the potential has no spin, and was given Y in place of Gd"], "other_endings": ["in the same DFT with ZrB₁₂ ending in ZrB₂, B₅ at 0.9 Å, B₅ at 1.7 Å, ZrB₂ at 2.6 Å, which ranks 0.31 J/m² behind: electron barrier 1.07 eV, hole barrier 3.48 eV, dipole +0.60 eV and work of separation 1.61 J/m², with a bare work function of 4.21 eV for ZrB₁₂ and B–O nearest across (its joined cell's furthest atom, of O, moved 0.76 Å; less sure, for the start of a reaction or of mixing)", "in the same DFT with ZrB₁₂ ending in B₅, ZrB₂ at 0.9 Å, B₅ at 1.8 Å, B₅ at 2.6 Å, which ranks 0.61 J/m² behind: electron barrier 1.09 eV, hole barrier 3.46 eV, dipole +1.52 eV and work of separation 1.34 J/m², with a bare work function of 5.15 eV for ZrB₁₂ and B–O nearest across (its joined cell's furthest atom, of B, moved 1.13 Å; less sure, for a rearranged bare slab and the start of a reaction or of mixing)"], "bonding": "shortest distance across 1.36 Å (B–O, the film's atom first); contacts within 1.17 times their covalent radii and 0.7 Å of both atoms' shortest: B–O 5.2 per nm² at 1.36–1.52 Å, B–Sn 1.3 per nm² at 2.20 Å, B–Gd 1.3 per nm² at 2.72 Å", "structure": {"cell_A": [[7.375, 0.0, 0.0], [0.0, 10.43, 0.0], [0.0, 0.0, 43.2]], "symbols": "O O Gd Sn O O Gd Gd Sn Sn O O O O O O O O O O Gd Gd Sn Sn O O O O Gd Gd Sn Sn O O O O O O O O O O Gd Gd Sn Sn O O O O Gd Gd Sn Sn O O O O O O O O O O Gd Gd Sn Sn O O O O Gd Gd Sn Sn O O O O O O O O O O Gd Gd Sn Sn O O O O Gd Gd Sn Sn O O O O O O O O Gd Sn O O Zr B B B B B B B B B B B B Zr B B B B B B B B B B B B Zr B B B B B B B B B B B B Zr B B B B B B B B B B B B Zr B B B B B B B B B B B B Zr B B B B B B B B B B B B Zr B B B B B B B B B B B B Zr B B B B B B B B B B B B", "substrate_atoms": 110, "positions_from_the_learned_potential_A": [[5.66, 2.61, 6.87], [1.72, 2.61, 6.87], [3.69, 3.91, 7.18], [7.37, 3.71, 7.13], [1.5, 5.18, 7.3], [5.88, 5.18, 7.3], [1.85, 1.31, 8.9], [5.52, 1.32, 8.9], [1.76, 6.42, 8.87], [5.62, 6.42, 8.87], [3.69, 2.79, 8.95], [7.37, 0.16, 8.99], [7.37, 7.39, 8.83], [3.69, 5.89, 8.53], [7.37, 2.98, 8.98], [3.69, 10.33, 8.82], [1.62, 5.19, 10.46], [2.15, 7.84, 10.28], [5.23, 7.84, 10.28], [5.76, 5.19, 10.46], [7.37, 9.18, 10.6], [3.69, 3.81, 10.85], [0.0, 3.9, 10.74], [3.69, 9.18, 10.56], [5.79, 2.62, 11.02], [5.26, 10.4, 11.02], [2.11, 10.4, 11.02], [1.59, 2.62, 11.02], [5.53, 6.52, 12.54], [1.84, 6.52, 12.54], [5.53, 1.3, 12.54], [1.84, 1.3, 12.54], [0.0, 7.82, 12.54], [3.69, 5.21, 12.54], [3.69, 2.21, 12.54], [0.0, 0.4, 12.54], [3.69, 8.22, 12.54], [0.0, 4.82, 12.54], [5.25, 0.0, 14.1], [5.81, 2.61, 14.1], [1.56, 2.61, 14.1], [2.12, 0.0, 14.1], [3.69, 3.91, 14.38], [0.0, 9.13, 14.38], [3.69, 9.13, 14.38], [0.0, 3.91, 14.38], [2.12, 7.82, 14.66], [1.56, 5.21, 14.66], [5.81, 5.21, 14.66], [5.25, 7.82, 14.66], [1.84, 1.3, 16.23], [5.53, 1.3, 16.23], [1.84, 6.52, 16.23], [5.53, 6.52, 16.23], [3.69, 2.61, 16.23], [0.0, 0.0, 16.23], [0.0, 7.43, 16.23], [3.69, 5.61, 16.23], [0.0, 3.0, 16.23], [3.69, 10.03, 16.23], [1.56, 5.21, 17.79], [2.12, 7.82, 17.79], [5.25, 7.82, 17.79], [5.81, 5.21, 17.79], [0.0, 9.13, 18.07], [3.69, 3.91, 18.07], [0.0, 3.91, 18.07], [3.69, 9.13, 18.07], [5.81, 2.61, 18.35], [5.25, 0.0, 18.35], [2.12, 0.0, 18.35], [1.56, 2.61, 18.35], [5.56, 6.5, 19.78], [1.85, 6.51, 19.77], [5.53, 1.31, 19.87], [1.83, 1.31, 19.9], [0.01, 7.82, 19.92], [3.72, 5.23, 19.84], [3.67, 2.24, 19.91], [0.01, 0.41, 19.89], [3.72, 8.16, 20.07], [7.32, 4.82, 19.92], [5.26, 10.41, 21.38], [5.83, 2.64, 21.4], [1.5, 2.6, 21.55], [2.18, 10.43, 21.4], [3.66, 3.78, 21.57], [0.05, 9.35, 21.67], [3.73, 9.16, 21.91], [7.34, 3.95, 21.77], [2.0, 7.99, 22.36], [1.69, 5.27, 21.76], [5.71, 5.31, 22.01], [5.52, 8.09, 22.44], [2.0, 1.19, 23.56], [5.53, 1.24, 23.48], [1.97, 6.32, 23.43], [5.66, 6.52, 23.63], [3.76, 2.66, 23.41], [0.09, 0.25, 23.37], [0.15, 6.4, 24.3], [3.81, 6.11, 24.09], [6.87, 3.37, 23.73], [3.7, 10.24, 23.61], [1.97, 4.47, 24.3], [5.61, 5.3, 25.64], [3.93, 3.83, 25.25], [0.22, 4.36, 25.29], [5.24, 1.79, 25.61], [1.76, 2.2, 26.02], [5.39, 3.6, 36.26], [1.7, 5.38, 36.33], [1.7, 7.02, 36.24], [5.39, 5.84, 35.72], [0.28, 7.9, 35.89], [2.91, 4.34, 35.81], [3.12, 7.9, 35.89], [0.49, 4.34, 35.81], [6.44, 7.0, 35.02], [4.05, 5.22, 34.85], [4.33, 7.0, 35.02], [6.73, 5.22, 34.85], [1.7, 3.15, 34.97], [1.7, 5.96, 33.78], [5.39, 7.86, 33.94], [5.39, 4.34, 33.98], [1.7, 3.32, 33.24], [4.11, 5.14, 33.1], [6.65, 6.89, 33.17], [6.67, 5.15, 33.1], [4.13, 6.9, 33.17], [2.92, 4.26, 32.3], [0.45, 7.72, 32.3], [0.48, 4.26, 32.3], [2.95, 7.72, 32.3], [5.39, 6.02, 32.25], [5.39, 3.39, 31.59], [1.7, 5.12, 31.37], [1.7, 6.83, 31.42], [5.39, 6.24, 30.5], [0.47, 7.67, 30.48], [3.04, 4.27, 30.56], [2.94, 7.67, 30.47], [0.35, 4.27, 30.57], [6.77, 6.74, 29.47], [4.34, 5.04, 29.7], [4.02, 6.74, 29.46], [6.43, 5.04, 29.73], [1.69, 3.37, 29.84], [1.73, 5.82, 29.12], [5.38, 7.76, 29.06], [5.41, 4.34, 28.38], [1.65, 3.44, 28.23], [3.96, 5.39, 27.98], [6.33, 7.15, 27.73], [6.85, 5.44, 28.08], [4.47, 7.13, 27.7], [2.64, 4.44, 27.38], [7.36, 8.38, 27.24], [0.79, 4.54, 27.32], [3.42, 8.36, 27.24], [5.46, 5.73, 27.04], [5.39, 8.81, 36.26], [1.7, 0.17, 36.33], [1.7, 1.81, 36.24], [5.39, 0.62, 35.72], [0.28, 2.68, 35.89], [2.91, 9.55, 35.81], [3.12, 2.68, 35.89], [0.49, 9.55, 35.81], [6.44, 1.78, 35.02], [4.05, 0.01, 34.85], [4.33, 1.78, 35.02], [6.73, 0.01, 34.85], [1.7, 8.36, 34.97], [1.7, 0.74, 33.78], [5.39, 2.64, 33.94], [5.39, 9.56, 33.98], [1.7, 8.54, 33.24], [4.11, 10.36, 33.1], [6.65, 1.68, 33.17], [6.67, 10.36, 33.1], [4.13, 1.68, 33.17], [2.92, 9.48, 32.3], [0.45, 2.5, 32.3], [0.48, 9.48, 32.3], [2.95, 2.5, 32.3], [5.39, 0.81, 32.25], [5.39, 8.74, 31.56], [1.7, 10.35, 31.35], [1.7, 1.64, 31.34], [5.39, 0.69, 30.48], [0.34, 2.52, 30.57], [2.97, 9.47, 30.47], [3.06, 2.52, 30.57], [0.44, 9.46, 30.47], [6.51, 1.77, 29.63], [4.07, 0.0, 29.55], [4.29, 1.78, 29.65], [6.72, 10.42, 29.54], [1.7, 8.56, 29.62], [1.71, 0.72, 28.97], [5.41, 2.55, 28.36], [5.38, 9.49, 28.82], [1.71, 8.52, 27.94], [4.12, 10.27, 27.73], [6.84, 1.58, 27.83], [6.65, 10.23, 27.72], [3.95, 1.63, 27.9], [2.57, 9.67, 26.99], [0.78, 2.48, 27.13], [0.86, 9.66, 26.96], [2.68, 2.6, 27.19], [5.36, 1.32, 26.91]], "relaxed_positions_A": [[5.66, 2.61, 6.87], [1.72, 2.61, 6.87], [3.69, 3.91, 7.18], [7.37, 3.71, 7.13], [1.5, 5.18, 7.3], [5.88, 5.18, 7.3], [1.85, 1.31, 8.9], [5.52, 1.32, 8.9], [1.76, 6.42, 8.87], [5.62, 6.42, 8.87], [3.69, 2.79, 8.95], [7.37, 0.16, 8.99], [7.37, 7.39, 8.83], [3.69, 5.89, 8.53], [7.37, 2.98, 8.98], [3.69, 10.33, 8.82], [1.62, 5.19, 10.46], [2.15, 7.84, 10.28], [5.23, 7.84, 10.28], [5.76, 5.19, 10.46], [7.37, 9.18, 10.6], [3.69, 3.81, 10.85], [0.0, 3.9, 10.74], [3.69, 9.18, 10.56], [5.79, 2.62, 11.02], [5.26, 10.4, 11.02], [2.11, 10.4, 11.02], [1.59, 2.62, 11.02], [5.53, 6.52, 12.54], [1.84, 6.52, 12.54], [5.53, 1.3, 12.54], [1.84, 1.3, 12.54], [0.0, 7.82, 12.54], [3.69, 5.21, 12.54], [3.69, 2.21, 12.54], [0.0, 0.4, 12.54], [3.69, 8.22, 12.54], [0.0, 4.82, 12.54], [5.25, 0.0, 14.1], [5.81, 2.61, 14.1], [1.56, 2.61, 14.1], [2.12, 0.0, 14.1], [3.69, 3.91, 14.38], [0.0, 9.13, 14.38], [3.69, 9.13, 14.38], [0.0, 3.91, 14.38], [2.12, 7.82, 14.66], [1.56, 5.21, 14.66], [5.81, 5.21, 14.66], [5.25, 7.82, 14.66], [1.84, 1.3, 16.23], [5.53, 1.3, 16.23], [1.84, 6.52, 16.23], [5.53, 6.52, 16.23], [3.69, 2.61, 16.23], [0.0, 0.0, 16.23], [0.0, 7.43, 16.23], [3.69, 5.61, 16.23], [0.0, 3.0, 16.23], [3.69, 10.03, 16.23], [1.56, 5.21, 17.79], [2.12, 7.82, 17.79], [5.25, 7.82, 17.79], [5.81, 5.21, 17.79], [0.0, 9.13, 18.07], [3.69, 3.91, 18.07], [0.0, 3.91, 18.07], [3.69, 9.13, 18.07], [5.81, 2.61, 18.35], [5.25, 0.0, 18.35], [2.12, 0.0, 18.35], [1.56, 2.61, 18.35], [5.54, 6.5, 20.04], [1.82, 6.48, 19.81], [5.54, 1.3, 19.89], [1.83, 1.33, 19.92], [0.02, 7.83, 19.91], [3.68, 5.24, 19.83], [3.68, 2.24, 19.93], [0.01, 0.4, 19.88], [3.67, 8.19, 20.01], [7.43, 4.78, 19.91], [5.26, 10.4, 21.38], [5.88, 2.52, 21.47], [1.44, 2.54, 21.6], [2.19, 10.42, 21.42], [3.79, 3.86, 21.62], [0.03, 9.29, 21.67], [3.74, 9.11, 21.86], [7.3, 3.96, 21.81], [2.03, 7.94, 22.32], [1.68, 5.21, 21.85], [5.66, 5.14, 21.84], [5.45, 7.93, 22.23], [1.99, 1.15, 23.53], [5.54, 1.2, 23.51], [2.0, 6.32, 23.47], [5.49, 7.43, 24.3], [3.75, 2.63, 23.47], [0.07, 0.12, 23.46], [0.13, 6.39, 24.24], [3.92, 6.04, 23.92], [6.84, 3.37, 23.83], [3.73, 10.17, 23.61], [1.98, 4.51, 24.49], [5.58, 5.42, 25.85], [4.0, 3.96, 25.16], [0.14, 4.57, 25.28], [5.25, 1.72, 25.75], [1.68, 2.07, 26.24], [5.35, 3.64, 36.41], [1.66, 5.42, 36.48], [1.66, 7.06, 36.39], [5.35, 5.87, 35.87], [0.24, 7.93, 36.04], [2.87, 4.38, 35.96], [3.08, 7.93, 36.04], [0.45, 4.37, 35.96], [6.41, 7.04, 35.17], [4.01, 5.26, 35.0], [4.29, 7.04, 35.17], [6.69, 5.26, 35.0], [1.66, 3.18, 35.12], [1.66, 5.99, 33.93], [5.35, 7.89, 34.09], [5.35, 4.38, 34.13], [1.66, 3.36, 33.39], [4.07, 5.18, 33.25], [6.61, 6.93, 33.32], [6.63, 5.18, 33.25], [4.09, 6.93, 33.32], [2.88, 4.3, 32.45], [0.41, 7.75, 32.45], [0.44, 4.3, 32.45], [2.91, 7.75, 32.45], [5.35, 6.06, 32.4], [5.36, 3.4, 31.72], [1.67, 5.14, 31.5], [1.67, 6.84, 31.58], [5.37, 6.3, 30.64], [0.5, 7.7, 30.59], [3.04, 4.27, 30.73], [2.84, 7.69, 30.58], [0.3, 4.27, 30.74], [6.77, 6.77, 29.62], [4.34, 5.05, 29.86], [3.98, 6.75, 29.63], [6.39, 5.06, 29.89], [1.65, 3.4, 29.99], [1.72, 5.78, 29.2], [5.37, 7.75, 29.3], [5.39, 4.35, 28.52], [1.62, 3.42, 28.36], [3.95, 5.38, 28.13], [6.35, 7.23, 27.9], [6.84, 5.45, 28.22], [4.47, 7.15, 27.9], [2.63, 4.4, 27.47], [7.22, 8.65, 27.24], [0.72, 4.49, 27.4], [3.56, 8.43, 27.36], [5.45, 5.77, 27.2], [5.35, 8.85, 36.41], [1.66, 0.21, 36.48], [1.66, 1.84, 36.39], [5.35, 0.66, 35.87], [0.24, 2.72, 36.04], [2.87, 9.59, 35.96], [3.08, 2.72, 36.04], [0.45, 9.59, 35.96], [6.41, 1.82, 35.17], [4.01, 0.04, 35.0], [4.29, 1.82, 35.17], [6.69, 0.05, 35.0], [1.66, 8.4, 35.12], [1.66, 0.78, 33.93], [5.35, 2.68, 34.09], [5.35, 9.59, 34.13], [1.66, 8.57, 33.39], [4.07, 10.4, 33.25], [6.61, 1.72, 33.32], [6.63, 10.4, 33.25], [4.09, 1.72, 33.32], [2.88, 9.52, 32.45], [0.41, 2.54, 32.45], [0.44, 9.52, 32.45], [2.91, 2.54, 32.45], [5.35, 0.84, 32.4], [5.32, 8.74, 31.74], [1.65, 10.41, 31.52], [1.66, 1.68, 31.51], [5.36, 0.69, 30.62], [0.3, 2.53, 30.72], [2.88, 9.52, 30.6], [3.02, 2.53, 30.71], [0.43, 9.53, 30.56], [6.43, 1.79, 29.79], [4.01, 0.04, 29.68], [4.27, 1.79, 29.8], [6.7, 10.49, 29.56], [1.67, 8.62, 29.66], [1.7, 0.93, 29.22], [5.39, 2.54, 28.47], [5.3, 9.49, 29.15], [1.74, 8.77, 28.03], [4.34, 10.21, 27.82], [6.81, 1.44, 28.06], [6.27, 10.11, 27.79], [3.92, 1.56, 28.06], [2.68, 9.66, 26.95], [0.74, 2.41, 27.29], [1.13, 9.34, 26.56], [2.65, 2.57, 27.3], [5.35, 1.26, 27.03]], "largest_force_eV_per_A": 0.03}, "notes_on_the_results": {"warnings": ["Gd₂Sn₂O₇'s bare levels, and so the dipole, are those of its partly filled plane, and may be far from a real surface's. So may the line-up, where the crystals hardly bond.", "The joined cell has rearranged, moving an atom of O in Gd₂Sn₂O₇ by 1.2 Å, and another search could end elsewhere.", "The crystals have begun to react or mix, and the values include that. These atoms have lost at least half of their shortest bonds to their own crystal, and are bonded to the other: 2 O of Gd₂Sn₂O₇ (from Sn to B)."]}, "run_times": ["structure search with the learned potential PET-MAD and D3 (214 atoms): 1,092 s on 16 vCPUs (AMD EPYC).", "r²SCAN+rVV10 potentials and edges of a bulk crystal in our DFT code (22 atoms): 8 s on 16 vCPUs (AMD EPYC).", "HSE06 band edges of a bulk crystal in our DFT code (22 atoms): 67 s on 60 vCPUs (AMD EPYC).", "r²SCAN+rVV10 relaxation of a slab in our DFT code, 8 runs (110 to 214 atoms): 518 to 4,422 s each on 16 vCPUs (Intel Xeon).", "r²SCAN+rVV10 single point of a slab in our DFT code, 4 runs (110 to 214 atoms): 408 to 5,587 s each on 16 vCPUs (Intel Xeon).", "r²SCAN+rVV10 relaxation of a slab in our DFT code, 3 runs (104 atoms): 123 to 203 s each on 16 vCPUs (Intel Xeon).", "r²SCAN+rVV10 single point of a slab in our DFT code, 3 runs (104 atoms): 38 to 86 s each on 16 vCPUs (AMD EPYC, Intel Xeon)."]}